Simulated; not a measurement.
{"formula": "TiZnAl", "space_group": "Imma", "property": "altermagnetism and spin splitting", "method": {"name": "r²SCAN", "program": "dft", "known_error": "Its classing of a given order agreed with a second analysis for all 137 antiferromagnets in our tests, so it is as sure as the calculated order and structure."}, "notes": ["The remaining notes are on the crystal's structure and ground state.", "r²SCAN can give a metal moments that are too large, or that the real one lacks, and can choose the wrong order."], "caution": "The crystal's structure or ground state is in some doubt; see the notes after the results.", "structure": {"cell": {"a": 4.969, "b": 5.154, "c": 7.13}, "sites": [["Ti", "4e", 0, 0.25, 0.6301], ["Zn", "4c", 0.25, 0.25, 0.25], ["Al", "4a", 0, 0, 0]], "relaxed_in": "r²SCAN", "starting_structure": "a guess, made by putting other elements into another crystal's structure, and relaxing or resizing it with learned potentials"}, "values": {"is_altermagnet": false, "largest_spin_moment_within_a_sphere_μB": 0.69}, "ground_state": {"method": "r²SCAN", "program": "dft", "energy_above_hull_meV_per_atom": 18, "magnetic_order": "antiferromagnetic", "kind_of_order_is_decided_in_this_method": false}, "notes_on_the_results": {"notes": ["In the calculated order, spins are parallel out to 3.02 Å, and opposed in half of the Ti–Ti pairs at 3.18 Å. The real crystal's pattern can be another.", "It isn't an altermagnet, since a translation takes one spin's atoms to the other's, which makes the two spins' bands the same at every k-point. None of the orders that were searched is one.", "The remaining notes are on the crystal's structure and ground state.", "The magnetic order is undecided, since the lowest states are too close to rank with confidence.", "In its magnetic order, a distortion strains the crystal by up to 0.5% and shifts atoms by up to 0.02 Å, which is averaged out in the structure that is given."]}}